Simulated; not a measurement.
{"material": "I-42d CuAlS₂(101) on Pnma LaScO₃(001)", "family": "junctions of semiconductors and insulators", "design": {"substrate": "LaScO3", "film": "CuAlS2", "fit": 1}, "method": "One abrupt interface between two stoichiometric slabs in vacuum, at 0 K, with the film strained to the substrate. Indices are on the axes of each space group's standard setting. Each crystal was relaxed beforehand in r²SCAN+rVV10 in VASP. The learned potential PET-MAD ranked its faces and endings, and with D3 chose the arrangement, and but for magnetic metals and some other magnets set the film's thinning and inner displacements and each slab's far face, which DFT holds as they are. r²SCAN+rVV10 in our DFT code (PAW, 480 eV, dipole correction) relaxed up to 6 Å on each side of the interface, and the same atoms of each slab alone, for up to three pairs of endings. The values are those of the pair with the highest work of separation less the cost of its two cuts, which is the potential's less what the bare slabs gain in DFT. Band edges are those of the unstrained bulk crystals in HSE06, plus any spin–orbit shift from r²SCAN in VASP, lined up by the atoms' potentials in each slab's middle, and followed to the interface along any field there.", "check_against_measurements": {"summary": "The valence offsets were compared with published measurements on 103 pairs, whatever face was measured, and the conduction offsets on 40, many of them derived from measured gaps. They were 0.91 and 0.93 eV off (root mean square). Half of the valence offsets were within 0.38 eV, but 19 missed by over 1 eV, and the worst by 3.9 eV. Sorted afterwards, those with a face that is said to be made neutral by a partly filled plane, or with a warning of a field, did no better than predicting no change, and those with a gap of over 6 eV were about 1.2 eV off. The work and the dipole are unchecked. About a fifth of the library was added after this comparison: most of its magnets, ordered alloys and semimetals, every crystal of over 24 atoms, and those with Pr, Nd or a noble gas.", "properties": {"valence offset": {"bar": "missed, with a mean error in a change of 0.92 eV, against a bar of 0.35 and 1.76 for predicting no change", "least_change_taken_as_resolved": "0.95 eV"}, "conduction offset": {"bar": "missed, with a mean error in a change of 0.70 eV, against a bar of 0.35 and 1.42 for predicting no change", "least_change_taken_as_resolved": "0.95 eV"}}}, "known_limit": "Our DFT code often warns that a k-mesh, which is shifted off Γ, lacks the crystal's symmetry. For 107 bulk crystals with that warning, the HSE06 gaps were within 0.1 eV of VASP's. Its effect on the slabs is untested.", "warnings": ["Nothing tests how far the two crystals would react in time, or whether this interface could be grown. Other faces, endings or oxygen contents can give very different values."], "substrate": {"formula": "LaScO3", "space_group": "Pnma", "lattice_lengths_A": [5.786, 8.083, 5.672], "face": "(001)", "cells_in_the_ending": 1, "outer_planes_before_relaxing": "O₂, O at 0.6 Å, La₂Sc₂ at 1.2 Å, O at 1.7 Å", "on_the_relaxed_bare_face": "each element's outermost atom lies at a depth of 0.0 Å for O, 0.6 Å for La and 0.9 Å for Sc", "hse06_gap_eV": 5.84, "r2scan_rvv10_gap_without_spin_orbit_coupling_eV": 4.51, "spin_orbit_coupling_included": true, "bare_ionisation_energy_eV": 6.61, "bare_electron_affinity_eV": 0.77}, "film": {"formula": "CuAlS2", "space_group": "I-42d", "lattice_lengths_A": [5.277, 5.277, 10.446], "face": "(101)", "cells_in_the_ending": 1, "outer_planes_before_relaxing": "S, Al at 0.6 Å, S at 1.1 Å, Al at 1.7 Å", "on_the_relaxed_bare_face": "each element's outermost atom lies at a depth of 0.0 Å for S, 1.1 Å for Al and 2.8 Å for Cu", "note": "The lattice lengths are the unstrained crystal's, and the bare levels the strained film's.", "hse06_gap_eV": 3.14, "r2scan_rvv10_gap_without_spin_orbit_coupling_eV": 2.24, "spin_orbit_coupling_included": true, "bare_ionisation_energy_eV": 6.51, "bare_electron_affinity_eV": 3.37}, "fit": "3 cells of CuAlS₂(101) on 2 of LaScO₃(001), with [13-1] along [110], in 93.5 Å² and 236 atoms; the film is strained by +2.1% and −1.1% in the plane and −0.7% along its normal", "values": {"valence_offset_eV": 2.62, "conduction_offset_eV": -0.08, "work_of_separation_J_per_m2": 1.56, "shortest_distance_across_A": 1.76, "interface_dipole_eV": 2.52, "alignment": "between types I and II, as the two conduction edges are nearly level"}, "standard_errors": {"work_of_separation_J_per_m2": 0.03, "valence_offset_eV": 0.04, "conduction_offset_eV": 0.04, "interface_dipole_eV": 0.16}, "definitions": {"valence_offset_eV": "The film's valence edge less the substrate's.", "conduction_offset_eV": "The film's conduction edge less the substrate's.", "work_of_separation_J_per_m2": "The energy to part the interface into two relaxed slabs, with the film still strained.", "shortest_distance_across_A": "The shortest distance between an atom of the substrate and one of the film.", "interface_dipole_eV": "How far joining raises the film's levels against the substrate's, from where a common vacuum level puts them.", "standard_errors": "Rough allowances for tied endings, a field in a slab, charge in r²SCAN's bands or a semimetal's gap on the k-mesh. They aren't statistical, and leave out the method's own error."}, "search": ["the learned potential PET-MAD, with D3's dispersion, relaxed 96 placings of 4 pairs of endings, and has a work of separation of 1.66 J/m² for this one", "LaScO₃ ends, before relaxing and in one cell of its face, in O₂, O at 0.6 Å, La₂Sc₂ at 1.2 Å, O at 1.7 Å", "CuAlS₂ ends, before relaxing and in one cell of its face, in S, Al at 0.6 Å, S at 1.1 Å, Al at 1.7 Å"], "other_endings": ["in the same DFT with LaScO₃ ending in O, O at 0.5 Å, O at 1.1 Å, La₂Sc₂ at 1.7 Å (the cut goes through a plane of O₂, and leaves it partly filled, with O), which ranks 0.06 J/m² behind: valence offset +2.71 eV, conduction offset +0.01 eV, dipole +2.20 eV and work of separation 1.61 J/m², with a bare ionisation energy of 7.02 eV for LaScO₃ and Al–O nearest across (its joined cell's furthest atom, of O, moved 2.74 Å; less sure, for a rearranged joined cell, a rearranged bare slab and the start of a reaction or of mixing)", "in the same DFT with CuAlS₂ ending in Cu, S at 0.6 Å, Cu at 1.2 Å, S at 1.8 Å, which ranks 0.56 J/m² behind: valence offset +1.54 eV, conduction offset −1.16 eV, dipole +1.19 eV and work of separation 1.00 J/m², with a bare ionisation energy of 6.26 eV for CuAlS₂ and Cu–O nearest across (its joined cell's furthest atom, of Cu, moved 0.87 Å)", "another pair of endings ties with the first, in this ranking or in the potential's alone, so its values could have come first"], "bonding": "shortest distance across 1.76 Å (Al–O, the film's atom first); contacts within 1.17 times their covalent radii and 0.7 Å of both atoms' shortest: Al–O 4.3 per nm² at 1.76–1.94 Å, S–Sc 3.2 per nm² at 2.68–2.80 Å, S–La 6.4 per nm² at 3.00–3.34 Å", "structure": {"cell_A": [[5.786, 8.083, 0.0], [-5.786, 8.083, 0.0], [0.0, 0.0, 51.2]], "symbols": "O O O La Sc Sc La O O O O O O La Sc Sc La O O O O O O La Sc Sc La O O O O O O La Sc Sc La O O O O O O La Sc Sc La O O O O O O La Sc Sc La O O O O O O La Sc Sc La O O O O O O La Sc Sc La O O O O O O La Sc Sc La O O O O O O La Sc Sc La O O O O O O La Sc Sc La O O O O O O La Sc Sc La O O O O O O La Sc Sc La O O O O O O La Sc Sc La O O O Cu S Cu S Al S Al S Cu S Cu S Al S Al S Cu S Cu S Al S Al S Cu S Cu S Al S Al S Cu S Cu S Al S Al S Cu S Cu S Al S Al S Cu S Cu S Al S Al S Cu S Cu S Al S Al S Cu S Cu S Al S Al S Cu S Cu S Al S Al S Cu S Cu S Al S Al S Cu S Cu S Al S Al S", "substrate_atoms": 140, "positions_from_the_learned_potential_A": [[2.02, 3.92, 6.71], [-3.76, 8.21, 6.71], [0.11, 6.06, 7.15], [-2.74, 10.11, 7.52], [-5.59, 8.04, 7.61], [0.2, 4.09, 7.61], [2.76, 6.07, 7.45], [-0.25, 10.11, 7.75], [-1.66, 12.52, 8.72], [4.12, 7.68, 8.72], [1.12, 4.36, 9.34], [1.13, 7.76, 9.34], [-3.11, 10.1, 9.82], [-0.28, 14.14, 10.29], [-2.87, 8.08, 10.38], [-2.87, 12.13, 10.38], [0.25, 2.02, 10.44], [3.1, 6.06, 10.94], [-1.19, 11.66, 11.55], [-1.19, 8.54, 11.55], [1.71, 3.61, 12.05], [-4.07, 8.51, 12.05], [0.19, 6.06, 12.65], [-2.64, 10.1, 13.15], [0.0, 0.0, 13.21], [0.0, 4.04, 13.21], [2.64, 6.06, 13.27], [-0.19, 10.1, 13.78], [-1.71, 12.55, 14.37], [4.07, 7.66, 14.37], [1.18, 4.47, 14.89], [1.18, 7.66, 14.89], [-3.08, 10.1, 15.48], [-0.25, 14.14, 15.99], [-2.89, 8.08, 16.05], [2.89, 4.04, 16.05], [0.25, 2.02, 16.11], [3.08, 6.06, 16.61], [-1.18, 11.7, 17.2], [-1.18, 8.51, 17.2], [1.71, 3.61, 17.73], [-4.07, 8.51, 17.73], [0.19, 6.06, 18.32], [-2.64, 10.1, 18.82], [0.0, 0.0, 18.88], [0.0, 4.04, 18.88], [2.64, 6.06, 18.95], [-0.19, 10.1, 19.45], [-1.71, 12.55, 20.04], [4.07, 7.66, 20.04], [1.22, 4.4, 20.58], [1.23, 7.64, 20.52], [-2.95, 10.09, 21.23], [-0.24, 14.17, 21.63], [-2.86, 8.06, 21.8], [-2.84, 12.14, 21.75], [0.37, 1.99, 21.71], [3.07, 6.1, 22.33], [-0.96, 12.04, 22.58], [-0.99, 8.17, 22.61], [1.87, 3.58, 23.54], [-3.95, 8.5, 23.63], [0.25, 6.07, 24.05], [-2.95, 10.09, 25.07], [-0.05, 16.08, 24.56], [0.05, 4.09, 24.35], [2.68, 6.13, 24.69], [-0.75, 10.13, 24.41], [-1.44, 12.65, 25.79], [3.87, 7.87, 25.23], [2.02, 12.0, 6.71], [2.03, 8.21, 6.71], [0.11, 14.15, 7.15], [3.05, 10.11, 7.52], [0.2, 8.04, 7.61], [0.2, 12.17, 7.61], [-3.02, 6.07, 7.45], [-0.25, 2.02, 7.75], [-1.66, 4.44, 8.72], [-1.66, 7.68, 8.72], [1.12, 12.45, 9.34], [-4.66, 7.76, 9.34], [2.67, 10.1, 9.82], [-0.28, 6.06, 10.29], [2.92, 8.08, 10.38], [-2.87, 4.04, 10.38], [0.25, 10.11, 10.44], [-2.69, 6.06, 10.94], [-1.19, 3.58, 11.55], [4.59, 8.54, 11.55], [1.71, 11.7, 12.05], [1.71, 8.51, 12.05], [0.19, 14.14, 12.65], [3.15, 10.1, 13.15], [0.0, 8.08, 13.21], [-0.0, 12.12, 13.21], [-3.15, 6.06, 13.27], [-0.19, 2.02, 13.78], [-1.71, 4.47, 14.37], [-1.71, 7.66, 14.37], [1.18, 12.55, 14.89], [-4.61, 7.66, 14.89], [2.71, 10.1, 15.48], [-0.25, 6.06, 15.99], [2.89, 8.08, 16.05], [-2.89, 4.04, 16.05], [0.25, 10.1, 16.11], [-2.71, 6.06, 16.61], [-1.18, 3.61, 17.2], [4.61, 8.51, 17.2], [1.71, 11.7, 17.73], [1.71, 8.51, 17.73], [0.19, 14.14, 18.32], [3.15, 10.1, 18.82], [0.0, 8.08, 18.88], [-0.0, 12.12, 18.88], [-3.15, 6.06, 18.95], [-0.19, 2.02, 19.45], [-1.71, 4.47, 20.04], [-1.71, 7.66, 20.04], [1.23, 12.57, 20.54], [-4.57, 7.74, 20.59], [2.64, 10.11, 21.2], [-0.25, 6.07, 21.59], [2.89, 8.08, 21.71], [2.89, 12.11, 21.71], [0.17, 10.08, 21.75], [-2.69, 6.02, 22.34], [-1.06, 3.61, 22.75], [4.73, 8.56, 22.79], [1.8, 11.74, 23.59], [1.68, 8.51, 23.41], [0.33, 14.13, 23.97], [3.2, 9.98, 24.45], [-0.11, 8.18, 24.38], [-0.11, 12.09, 24.34], [-2.98, 5.86, 24.67], [-0.14, 1.95, 25.38], [-1.62, 4.02, 25.44], [-1.62, 7.62, 25.72], [5.12, 8.14, 43.88], [0.61, 1.63, 44.49], [-3.9, 8.37, 43.26], [-1.8, 3.89, 42.97], [0.04, 2.57, 42.57], [-4.03, 6.62, 41.88], [3.54, 8.06, 41.28], [-0.53, 1.32, 40.72], [-4.56, 8.04, 40.15], [-2.84, 4.05, 39.54], [-1.09, 2.67, 38.96], [0.67, 14.8, 38.34], [-3.39, 10.75, 37.78], [4.15, 9.37, 37.21], [-5.69, 8.05, 36.61], [-3.96, 9.4, 36.06], [3.58, 10.73, 35.45], [-0.48, 14.83, 34.86], [1.27, 2.67, 34.28], [3.02, 9.41, 33.66], [4.75, 8.06, 33.1], [0.71, 1.28, 32.53], [-3.33, 8.06, 31.93], [-1.6, 4.0, 31.38], [0.1, 2.58, 30.7], [-3.91, 6.76, 30.19], [3.78, 8.22, 29.58], [-0.39, 1.51, 28.75], [-4.48, 8.16, 28.5], [-2.73, 3.84, 27.86], [-0.77, 2.97, 26.81], [0.85, 14.83, 26.81], [-0.66, 10.84, 43.88], [0.61, 12.41, 44.49], [1.88, 11.07, 43.26], [3.99, 6.59, 42.97], [0.04, 13.35, 42.57], [1.76, 9.32, 41.88], [-2.25, 10.75, 41.28], [-0.53, 12.1, 40.72], [1.23, 10.73, 40.15], [2.95, 6.74, 39.54], [-1.09, 13.44, 38.96], [0.67, 9.41, 38.34], [-3.39, 5.36, 37.78], [-1.64, 12.06, 37.21], [0.1, 10.75, 36.61], [1.83, 12.09, 36.06], [3.58, 5.35, 35.45], [-0.48, 9.44, 34.86], [1.27, 13.44, 34.28], [-2.76, 12.1, 33.66], [-1.04, 10.75, 33.1], [0.71, 12.06, 32.53], [2.45, 10.74, 31.93], [4.21, 6.73, 31.35], [0.15, 13.4, 30.74], [1.88, 9.36, 30.24], [-2.13, 10.86, 29.72], [-0.33, 12.03, 28.96], [1.39, 10.62, 28.45], [3.18, 6.69, 27.96], [-0.95, 13.42, 27.28], [0.94, 9.12, 26.79], [-0.66, 5.45, 43.88], [0.61, 7.02, 44.49], [1.88, 5.68, 43.26], [-1.8, 9.28, 42.97], [0.04, 7.96, 42.57], [1.76, 3.93, 41.88], [-2.25, 5.36, 41.28], [-0.53, 6.71, 40.72], [1.23, 5.34, 40.15], [-2.84, 9.44, 39.54], [-1.09, 8.06, 38.96], [0.67, 4.02, 38.34], [2.4, 8.06, 37.78], [-1.64, 6.67, 37.21], [0.1, 5.36, 36.61], [1.83, 6.7, 36.06], [-2.21, 8.04, 35.45], [-0.48, 4.05, 34.86], [1.27, 8.06, 34.28], [-2.76, 6.71, 33.66], [-1.04, 5.36, 33.1], [0.71, 6.67, 32.53], [2.48, 5.39, 31.95], [-1.59, 9.38, 31.39], [0.11, 7.97, 30.72], [1.86, 4.05, 30.27], [-2.27, 5.25, 29.58], [-0.47, 6.61, 28.97], [1.45, 5.47, 28.57], [-2.67, 9.43, 27.98], [-1.02, 8.05, 27.31], [1.2, 4.15, 26.78]], "relaxed_positions_A": [[2.02, 3.92, 6.71], [-3.76, 8.21, 6.71], [0.11, 6.06, 7.15], [-2.74, 10.11, 7.52], [-5.59, 8.04, 7.61], [0.2, 4.09, 7.61], [2.76, 6.07, 7.45], [-0.25, 10.11, 7.75], [-1.66, 12.52, 8.72], [4.12, 7.68, 8.72], [1.12, 4.36, 9.34], [1.13, 7.76, 9.34], [-3.11, 10.1, 9.82], [-0.28, 14.14, 10.29], [-2.87, 8.08, 10.38], [-2.87, 12.13, 10.38], [0.25, 2.02, 10.44], [3.1, 6.06, 10.94], [-1.19, 11.66, 11.55], [-1.19, 8.54, 11.55], [1.71, 3.61, 12.05], [-4.07, 8.51, 12.05], [0.19, 6.06, 12.65], [-2.64, 10.1, 13.15], [0.0, 0.0, 13.21], [0.0, 4.04, 13.21], [2.64, 6.06, 13.27], [-0.19, 10.1, 13.78], [-1.71, 12.55, 14.37], [4.07, 7.66, 14.37], [1.18, 4.47, 14.89], [1.18, 7.66, 14.89], [-3.08, 10.1, 15.48], [-0.25, 14.14, 15.99], [-2.89, 8.08, 16.05], [2.89, 4.04, 16.05], [0.25, 2.02, 16.11], [3.08, 6.06, 16.61], [-1.18, 11.7, 17.2], [-1.18, 8.51, 17.2], [1.71, 3.61, 17.73], [-4.07, 8.51, 17.73], [0.19, 6.06, 18.32], [-2.64, 10.1, 18.82], [0.0, 0.0, 18.88], [0.0, 4.04, 18.88], [2.64, 6.06, 18.95], [-0.19, 10.1, 19.45], [-1.71, 12.55, 20.04], [4.07, 7.66, 20.04], [1.23, 4.39, 20.56], [1.23, 7.64, 20.52], [-2.91, 10.1, 21.24], [-0.24, 14.19, 21.64], [-2.86, 8.06, 21.81], [-2.84, 12.14, 21.76], [0.38, 1.99, 21.72], [3.04, 6.09, 22.33], [-0.95, 12.06, 22.59], [-0.99, 8.16, 22.61], [1.87, 3.58, 23.53], [-3.95, 8.53, 23.61], [0.21, 6.07, 24.06], [-2.95, 10.11, 25.09], [-0.04, 16.08, 24.58], [0.05, 4.08, 24.36], [2.68, 6.13, 24.71], [-0.76, 10.14, 24.35], [-1.46, 12.62, 25.79], [3.88, 7.87, 25.22], [2.02, 12.0, 6.71], [2.03, 8.21, 6.71], [0.11, 14.15, 7.15], [3.05, 10.11, 7.52], [0.2, 8.04, 7.61], [0.2, 12.17, 7.61], [-3.02, 6.07, 7.45], [-0.25, 2.02, 7.75], [-1.66, 4.44, 8.72], [-1.66, 7.68, 8.72], [1.12, 12.45, 9.34], [-4.66, 7.76, 9.34], [2.67, 10.1, 9.82], [-0.28, 6.06, 10.29], [2.92, 8.08, 10.38], [-2.87, 4.04, 10.38], [0.25, 10.11, 10.44], [-2.69, 6.06, 10.94], [-1.19, 3.58, 11.55], [4.59, 8.54, 11.55], [1.71, 11.7, 12.05], [1.71, 8.51, 12.05], [0.19, 14.14, 12.65], [3.15, 10.1, 13.15], [0.0, 8.08, 13.21], [0.0, 12.12, 13.21], [-3.15, 6.06, 13.27], [-0.19, 2.02, 13.78], [-1.71, 4.47, 14.37], [-1.71, 7.66, 14.37], [1.18, 12.55, 14.89], [-4.61, 7.66, 14.89], [2.71, 10.1, 15.48], [-0.25, 6.06, 15.99], [2.89, 8.08, 16.05], [-2.89, 4.04, 16.05], [0.25, 10.1, 16.11], [-2.71, 6.06, 16.61], [-1.18, 3.61, 17.2], [4.61, 8.51, 17.2], [1.71, 11.7, 17.73], [1.71, 8.51, 17.73], [0.19, 14.14, 18.32], [3.15, 10.1, 18.82], [0.0, 8.08, 18.88], [0.0, 12.12, 18.88], [-3.15, 6.06, 18.95], [-0.19, 2.02, 19.45], [-1.71, 4.47, 20.04], [-1.71, 7.66, 20.04], [1.23, 12.57, 20.53], [-4.56, 7.76, 20.58], [2.65, 10.11, 21.21], [-0.25, 6.06, 21.61], [2.89, 8.07, 21.71], [2.89, 12.11, 21.72], [0.16, 10.09, 21.78], [-2.71, 6.02, 22.35], [-1.04, 3.63, 22.74], [4.74, 8.53, 22.78], [1.79, 11.73, 23.58], [1.67, 8.49, 23.41], [0.33, 14.13, 23.97], [3.2, 9.97, 24.46], [-0.12, 8.18, 24.38], [-0.1, 12.09, 24.35], [-2.96, 5.85, 24.7], [-0.14, 1.95, 25.37], [-1.63, 3.99, 25.43], [-1.63, 7.64, 25.72], [5.12, 8.14, 43.91], [0.61, 1.63, 44.52], [-3.91, 8.37, 43.29], [-1.8, 3.89, 42.99], [0.03, 2.57, 42.59], [-4.04, 6.62, 41.9], [3.53, 8.05, 41.31], [-0.53, 1.32, 40.75], [-4.56, 8.03, 40.18], [-2.84, 4.05, 39.57], [-1.09, 2.66, 38.99], [0.66, 14.79, 38.37], [-3.4, 10.75, 37.81], [4.14, 9.36, 37.23], [-5.69, 8.05, 36.64], [-3.97, 9.39, 36.09], [3.57, 10.73, 35.48], [-0.49, 14.82, 34.89], [1.26, 2.66, 34.31], [3.02, 9.4, 33.69], [4.74, 8.05, 33.13], [0.71, 1.28, 32.56], [-3.34, 8.05, 31.97], [-1.61, 4.0, 31.4], [0.1, 2.59, 30.73], [-3.92, 6.77, 30.21], [3.75, 8.2, 29.59], [-0.4, 1.51, 28.76], [-4.49, 8.15, 28.52], [-2.72, 3.86, 27.88], [-0.77, 2.96, 26.83], [0.84, 14.81, 26.82], [-0.67, 10.83, 43.91], [0.61, 12.41, 44.52], [1.88, 11.06, 43.29], [3.98, 6.59, 42.99], [0.03, 13.34, 42.59], [1.75, 9.31, 41.9], [-2.25, 10.75, 41.31], [-0.53, 12.1, 40.75], [1.22, 10.73, 40.18], [2.94, 6.74, 39.57], [-1.09, 13.44, 38.99], [0.66, 9.4, 38.37], [-3.4, 5.36, 37.81], [-1.64, 12.06, 37.23], [0.09, 10.74, 36.64], [1.82, 12.09, 36.09], [3.57, 5.34, 35.48], [-0.49, 9.43, 34.89], [1.26, 13.44, 34.31], [-2.77, 12.1, 33.69], [-1.04, 10.75, 33.13], [0.71, 12.06, 32.56], [2.45, 10.74, 31.96], [4.2, 6.74, 31.37], [0.15, 13.4, 30.77], [1.88, 9.36, 30.26], [-2.14, 10.84, 29.72], [-0.34, 12.03, 28.97], [1.4, 10.63, 28.47], [3.17, 6.7, 27.94], [-0.97, 13.4, 27.29], [0.93, 9.16, 26.78], [-0.67, 5.45, 43.91], [0.61, 7.02, 44.52], [1.88, 5.67, 43.29], [-1.8, 9.28, 42.99], [0.03, 7.96, 42.59], [1.75, 3.92, 41.9], [-2.25, 5.36, 41.31], [-0.53, 6.71, 40.75], [1.22, 5.34, 40.18], [-2.84, 9.43, 39.57], [-1.09, 8.05, 38.99], [0.66, 4.01, 38.37], [2.39, 8.05, 37.81], [-1.64, 6.67, 37.23], [0.09, 5.35, 36.64], [1.82, 6.7, 36.09], [-2.21, 8.04, 35.48], [-0.49, 4.05, 34.89], [1.26, 8.05, 34.31], [-2.77, 6.71, 33.69], [-1.04, 5.36, 33.13], [0.71, 6.67, 32.56], [2.48, 5.39, 31.98], [-1.6, 9.39, 31.41], [0.11, 7.98, 30.76], [1.86, 4.06, 30.28], [-2.25, 5.29, 29.61], [-0.46, 6.63, 28.98], [1.45, 5.47, 28.58], [-2.69, 9.42, 27.99], [-1.02, 8.06, 27.33], [1.19, 4.15, 26.78]], "largest_force_eV_per_A": 0.012}, "run_times": ["structure search with the learned potential PET-MAD and D3 (236 atoms): 836 s on 16 vCPUs (AMD EPYC).", "r²SCAN+rVV10 potentials and edges of a bulk crystal in our DFT code, 2 runs (8 to 20 atoms): 6 to 11 s each on 16 vCPUs (AMD EPYC).", "HSE06 band edges of a bulk crystal in our DFT code (20 atoms): 10 s on 60 vCPUs (AMD EPYC).", "HSE06 band edges of a bulk crystal in our DFT code (8 atoms): 15 s on 16 vCPUs (AMD EPYC).", "r²SCAN+rVV10 relaxation of a slab in our DFT code, 7 runs (96 to 236 atoms): 60 to 1,551 s each on 16 vCPUs (AMD EPYC, Intel Xeon).", "r²SCAN+rVV10 single point of a slab in our DFT code, 7 runs (96 to 236 atoms): 18 to 422 s each on 16 vCPUs (AMD EPYC, Intel Xeon)."]}